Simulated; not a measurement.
{"material": "Pm-3m TiTc(100) on P2₁3 RuGe(100)", "family": "metals on semiconductors and insulators", "design": {"substrate": "RuGe", "film": "TiTc", "fit": 1}, "method": "One abrupt interface between two stoichiometric slabs in vacuum, at 0 K, with the film strained to the substrate. Indices are on the axes of each space group's standard setting. Each crystal was relaxed beforehand in r²SCAN+rVV10 in VASP. The learned potential PET-MAD ranked its faces and endings, and with D3 chose the arrangement, and but for magnetic metals and some other magnets set the film's thinning and inner displacements and each slab's far face, which DFT holds as they are. r²SCAN+rVV10 in our DFT code (PAW, 480 eV, dipole correction) relaxed up to 6 Å on each side of the interface, and the same atoms of each slab alone, for up to three pairs of endings. The values are those of the pair with the highest work of separation less the cost of its two cuts, which is the potential's less what the bare slabs gain in DFT. Band edges are those of the unstrained bulk crystals in HSE06, plus any spin–orbit shift from r²SCAN in VASP, lined up by the atoms' potentials in each slab's middle, and followed to the interface along any field there.", "check_against_measurements": {"summary": "The barriers were compared with published measurements on 249 pairs, whatever face was measured and with a pair's two barriers related by its measured gap, and were 0.45 eV off for electrons and 0.53 for holes (root mean square), with the largest misses on wide gaps. Their differences between two substrates under one metal beat predicting none, though for electrons only narrowly without the gaps of over 5 eV, but those between two metals on one substrate didn't: they were 0.44 eV off against 0.38, though 70% of those measured at 0.2 eV or more had the right sign. The works were compared with those of 62 pairs, mostly from liquid drops on ceramics or glass and then raised by 28% (the median by which the solid metals' calculated surface energies exceed their liquids' measured surface tensions), and were 0.76 J/m² too high on average, most of all on nitrides, SiC and diamond, and their differences were worse than predicting none (1.04 against 0.54 J/m²). The dipole is unchecked. Where two metals' barriers were calculated to differ by 0.65 eV or more, the measured difference was typically a third of that, so a ranking of metals is the calculation's, and may not hold in real contacts. The 25 electron barriers that were calculated at 0.6 eV or less, with 1.5 eV or more for holes, were 0.5 eV too low on average. About a fifth of the library was added after this comparison: most of its magnets, ordered alloys and semimetals, every crystal of over 24 atoms, and those with Pr, Nd or a noble gas. Eleven electron barriers with those metals, seven of them Cr's, were then 0.77 eV off, or 0.43 without Cr on BN, which was 2.2 eV too low. Three more were stopped unfinished.", "properties": {"electron barrier": {"bar": "missed, with an error in a change of substrate of 0.63 eV, against a bar of 0.40 and 1.31 for predicting no change", "least_change_taken_as_resolved": "0.65 eV"}, "hole barrier": {"bar": "missed, with an error in a change of substrate of 0.80 eV, against a bar of 0.40 and 1.71 for predicting no change", "least_change_taken_as_resolved": "0.8 eV"}}, "failed": {"a barrier's change between two metals on one substrate": "an error of 0.44 eV, against a bar of 0.40 and 0.38 for predicting no change", "work of separation": "an error in a change of 1.04 J/m², against a bar of 0.45 and 0.54 for predicting no change"}}, "known_limit": "Against measurements of liquid metals on crystals with a gap, this method's works of separation did worse than predicting no change. They are those of ideal, clean faces, and can be many times the measured ones, above all on diamond, SiC and nitrides.", "warnings": ["Nothing tests how far the two crystals would react in time, or whether this interface could be grown. Other faces, endings or oxygen contents can give very different values."], "caution": "Some of these results are doubtful; see the notes after them.", "substrate": {"formula": "RuGe", "space_group": "P2_13", "lattice_lengths_A": [4.843, 4.843, 4.843], "face": "(100)", "cells_in_the_ending": 1, "outer_planes_before_relaxing": "RuGe, RuGe at 1.1 Å, RuGe at 2.5 Å", "on_the_relaxed_bare_face": "each element's outermost atom lies at a depth of 0.0 Å for Ge and 0.1 Å for Ru", "hse06_gap_eV": 0.55, "r2scan_rvv10_gap_without_spin_orbit_coupling_eV": 0.19, "spin_orbit_coupling_included": true, "bare_ionisation_energy_eV": 4.89, "bare_electron_affinity_eV": 4.34}, "film": {"formula": "TiTc", "space_group": "Pm-3m", "lattice_lengths_A": [3.088, 3.088, 3.088], "face": "(100)", "cells_in_the_ending": 1, "outer_planes_before_relaxing": "Tc, Ti at 1.5 Å", "on_the_relaxed_bare_face": "each element's outermost atom lies at a depth of 0.0 Å for Tc and 1.5 Å for Ti", "note": "The lattice lengths are the unstrained crystal's, and the bare levels the strained film's.", "bare_work_function_eV": 4.34}, "fit": "5 cells of TiTc(100) on 2 of RuGe(100), with [02-1] along [011], in 46.9 Å² and 120 atoms; the film is strained by −0.8% and −0.8% in the plane and +0.8% along its normal", "values": {"electron_barrier_eV": 0.33, "hole_barrier_eV": 0.22, "work_of_separation_J_per_m2": 4.34, "shortest_distance_across_A": 2.34, "interface_dipole_eV": -0.33}, "standard_errors": {}, "definitions": {"electron_barrier_eV": "The substrate's conduction edge less the Fermi level.", "hole_barrier_eV": "The Fermi level less the substrate's valence edge.", "work_of_separation_J_per_m2": "The energy to part the interface into two relaxed slabs, with the film still strained.", "shortest_distance_across_A": "The shortest distance between an atom of the substrate and one of the film.", "interface_dipole_eV": "How far joining raises the film's levels against the substrate's, from where a common vacuum level puts them."}, "search": ["the learned potential PET-MAD, with D3's dispersion, relaxed 32 placings of 2 pairs of endings, and has a work of separation of 4.76 J/m² for this one", "RuGe ends, before relaxing and in one cell of its face, in RuGe, RuGe at 1.1 Å, RuGe at 2.5 Å", "TiTc ends, before relaxing and in one cell of its face, in Tc, Ti at 1.5 Å"], "other_endings": ["in the same DFT with TiTc ending in Ti, Tc at 1.5 Å, which ranks 0.93 J/m² behind: electron barrier 0.34 eV, hole barrier 0.21 eV, dipole −1.30 eV and work of separation 3.60 J/m², with a bare work function of 3.39 eV for TiTc and Ti–Ru nearest across (its joined cell's furthest atom, of Ge, moved 0.46 Å; less sure, for charge in r²SCAN's own bands and states deep in a bare slab's gap)"], "bonding": "shortest distance across 2.34 Å (Tc–Ru, the film's atom first); contacts within 1.17 times their covalent radii and 0.7 Å of both atoms' shortest: Tc–Ru 25.6 per nm² at 2.34–3.14 Å, Tc–Ge 23.5 per nm² at 2.40–2.97 Å, Ti–Ru 2.1 per nm² at 2.82 Å, Ti–Ge 2.1 per nm² at 2.98 Å", "structure": {"cell_A": [[4.843, 4.843, 0.0], [-4.843, 4.843, 0.0], [0.0, 0.0, 48.0]], "symbols": "Ru Ge Ge Ru Ru Ge Ge Ru Ru Ge Ge Ru Ru Ge Ge Ru Ru Ge Ge Ru Ru Ge Ge Ru Ru Ge Ge Ru Ru Ge Ge Ru Ru Ge Ge Ru Ru Ge Ge Ru Ru Ge Ge Ru Ru Ge Ge Ru Ru Ge Ge Ru Ru Ge Ge Ru Ru Ge Ge Ru Ru Ge Ge Ru Ru Ge Ge Ru Ru Ge Ge Ru Ru Ge Ge Ru Ru Ge Ge Ru Ti Tc Ti Tc Ti Tc Ti Tc Ti Tc Ti Tc Ti Tc Ti Tc Ti Tc Ti Tc Ti Tc Ti Tc Ti Tc Ti Tc Ti Tc Ti Tc Ti Tc Ti Tc Ti Tc Ti Tc", "substrate_atoms": 80, "positions_from_the_learned_potential_A": [[-3.27, 5.58, 6.63], [0.85, 3.15, 6.53], [-0.85, 5.59, 7.26], [-1.67, 7.95, 7.52], [0.63, 4.19, 8.84], [1.65, 1.68, 8.92], [3.21, 4.06, 9.78], [-0.61, 6.65, 9.94], [-3.04, 5.48, 11.18], [0.79, 3.21, 11.36], [-0.79, 5.63, 12.2], [3.04, 3.04, 12.37], [0.62, 4.22, 13.61], [1.63, 1.63, 13.78], [3.21, 4.05, 14.62], [-0.62, 6.64, 14.79], [-3.04, 5.46, 16.03], [0.79, 3.21, 16.2], [-0.79, 5.63, 17.04], [3.04, 3.04, 17.21], [0.62, 4.22, 18.45], [1.63, 1.63, 18.62], [3.21, 4.05, 19.46], [-0.62, 6.64, 19.63], [-3.04, 5.46, 20.87], [0.79, 3.21, 21.04], [-0.79, 5.63, 21.88], [3.04, 3.04, 22.05], [0.62, 4.22, 23.3], [1.63, 1.63, 23.47], [3.2, 4.05, 24.31], [-0.61, 6.63, 24.5], [-3.04, 5.47, 25.69], [0.76, 3.19, 25.93], [-0.79, 5.48, 26.73], [-1.78, 7.89, 26.8], [0.79, 4.12, 28.34], [1.6, 1.72, 28.33], [3.45, 4.0, 29.04], [-0.96, 6.28, 29.16], [1.58, 5.58, 6.63], [0.85, 7.99, 6.53], [3.99, 5.59, 7.26], [-1.67, 3.1, 7.52], [0.63, 9.04, 8.84], [1.65, 6.52, 8.92], [-1.63, 4.06, 9.78], [-0.61, 1.8, 9.94], [1.81, 5.48, 11.18], [0.79, 8.06, 11.36], [-0.79, 0.79, 12.2], [-1.8, 3.04, 12.37], [0.62, 9.06, 13.61], [1.63, 6.47, 13.78], [-1.63, 4.05, 14.62], [-0.62, 1.8, 14.79], [1.8, 5.46, 16.03], [0.79, 8.06, 16.2], [-0.79, 0.79, 17.04], [-1.8, 3.04, 17.21], [0.62, 9.06, 18.45], [1.63, 6.47, 18.62], [-1.63, 4.05, 19.46], [-0.62, 1.8, 19.63], [1.8, 5.46, 20.87], [0.79, 8.06, 21.04], [-0.79, 0.79, 21.88], [-1.8, 3.04, 22.05], [0.62, 9.06, 23.3], [1.63, 6.47, 23.47], [-1.64, 4.05, 24.3], [-0.62, 1.8, 24.47], [1.76, 5.45, 25.75], [0.81, 8.07, 25.84], [4.08, 5.57, 26.69], [-1.74, 3.0, 26.9], [-4.1, 4.27, 28.17], [1.41, 6.52, 28.13], [-1.82, 3.7, 29.27], [-0.25, 1.84, 29.98], [-0.42, 9.17, 41.47], [0.55, 7.23, 40.17], [-0.42, 9.17, 38.53], [0.55, 7.23, 37.03], [-0.42, 9.16, 35.44], [0.54, 7.29, 33.88], [4.35, 4.39, 32.22], [0.58, 7.45, 30.71], [-2.36, 3.35, 41.47], [-1.39, 1.42, 40.17], [-2.36, 3.36, 38.53], [-1.39, 1.42, 37.03], [-2.37, 3.36, 35.45], [-1.39, 1.41, 33.94], [-2.27, 3.33, 32.29], [2.36, 5.85, 30.35], [-1.39, 6.26, 41.47], [-0.42, 4.32, 40.17], [-1.39, 6.26, 38.53], [-0.42, 4.33, 37.03], [-1.39, 6.27, 35.47], [-0.44, 4.34, 33.95], [-1.36, 6.28, 32.37], [-0.14, 4.49, 30.91], [1.52, 5.29, 41.47], [2.48, 3.36, 40.17], [1.51, 5.29, 38.53], [2.48, 3.36, 37.03], [1.51, 5.29, 35.52], [2.5, 3.32, 33.92], [1.48, 5.28, 32.61], [2.14, 3.14, 30.84], [0.55, 2.39, 41.47], [-3.33, 5.29, 40.17], [0.55, 2.39, 38.53], [-3.33, 5.29, 37.03], [0.55, 2.38, 35.49], [-3.33, 5.25, 33.87], [0.53, 2.33, 32.48], [-3.12, 5.22, 30.77]], "relaxed_positions_A": [[-3.27, 5.58, 6.63], [0.85, 3.15, 6.53], [-0.85, 5.59, 7.26], [-1.67, 7.95, 7.52], [0.63, 4.19, 8.84], [1.65, 1.68, 8.92], [3.21, 4.06, 9.78], [-0.61, 6.65, 9.94], [-3.04, 5.48, 11.18], [0.79, 3.21, 11.36], [-0.79, 5.63, 12.2], [3.04, 3.04, 12.37], [0.62, 4.22, 13.61], [1.63, 1.63, 13.78], [3.21, 4.05, 14.62], [-0.62, 6.64, 14.79], [-3.04, 5.46, 16.03], [0.79, 3.21, 16.2], [-0.79, 5.63, 17.04], [3.04, 3.04, 17.21], [0.62, 4.22, 18.45], [1.63, 1.63, 18.62], [3.21, 4.05, 19.46], [-0.62, 6.64, 19.63], [-3.04, 5.46, 20.87], [0.79, 3.21, 21.04], [-0.79, 5.63, 21.88], [3.04, 3.04, 22.05], [0.62, 4.22, 23.3], [1.63, 1.63, 23.47], [3.22, 4.06, 24.32], [-0.6, 6.64, 24.45], [-3.04, 5.47, 25.68], [0.8, 3.21, 25.93], [-0.78, 5.5, 26.67], [-1.72, 7.9, 26.8], [0.83, 4.11, 28.31], [1.58, 1.75, 28.26], [3.51, 3.86, 29.13], [-1.06, 6.06, 29.05], [1.58, 5.58, 6.63], [0.85, 7.99, 6.53], [3.99, 5.59, 7.26], [-1.67, 3.1, 7.52], [0.63, 9.04, 8.84], [1.65, 6.52, 8.92], [-1.63, 4.06, 9.78], [-0.61, 1.8, 9.94], [1.81, 5.48, 11.18], [0.79, 8.06, 11.36], [-0.79, 0.79, 12.2], [-1.8, 3.04, 12.37], [0.62, 9.06, 13.61], [1.63, 6.47, 13.78], [-1.63, 4.05, 14.62], [-0.62, 1.8, 14.79], [1.8, 5.46, 16.03], [0.79, 8.06, 16.2], [-0.79, 0.79, 17.04], [-1.8, 3.04, 17.21], [0.62, 9.06, 18.45], [1.63, 6.47, 18.62], [-1.63, 4.05, 19.46], [-0.62, 1.8, 19.63], [1.8, 5.46, 20.87], [0.79, 8.06, 21.04], [-0.79, 0.79, 21.88], [-1.8, 3.04, 22.05], [0.62, 9.06, 23.3], [1.63, 6.47, 23.47], [-1.63, 4.05, 24.29], [-0.62, 1.82, 24.49], [1.76, 5.48, 25.73], [0.82, 8.07, 25.89], [4.04, 5.59, 26.73], [-1.75, 3.0, 26.97], [-4.09, 4.32, 28.18], [1.4, 6.5, 28.24], [-2.0, 3.57, 29.41], [-0.42, 1.69, 29.76], [-0.59, 9.02, 41.45], [0.38, 7.08, 40.15], [-0.59, 9.02, 38.52], [0.38, 7.08, 37.01], [-0.59, 9.02, 35.43], [0.38, 7.14, 33.88], [4.18, 4.22, 32.23], [0.4, 7.3, 30.69], [-2.52, 3.21, 41.45], [-1.56, 1.27, 40.15], [-2.53, 3.21, 38.52], [-1.56, 1.27, 37.01], [-2.53, 3.23, 35.45], [-1.57, 1.26, 33.91], [-2.48, 3.21, 32.33], [2.35, 5.7, 30.46], [-1.56, 6.11, 41.45], [-0.59, 4.18, 40.15], [-1.56, 6.12, 38.52], [-0.59, 4.18, 37.01], [-1.57, 6.13, 35.46], [-0.63, 4.17, 33.93], [-1.49, 6.15, 32.39], [-0.26, 4.37, 30.89], [1.35, 5.14, 41.45], [2.31, 3.21, 40.15], [1.35, 5.15, 38.52], [2.31, 3.21, 37.01], [1.34, 5.14, 35.51], [2.31, 3.18, 33.9], [1.31, 5.12, 32.62], [1.96, 2.97, 30.73], [0.38, 2.24, 41.45], [-3.5, 5.15, 40.15], [0.38, 2.24, 38.52], [-3.5, 5.15, 37.01], [0.37, 2.23, 35.47], [-3.49, 5.13, 33.84], [0.32, 2.17, 32.44], [-3.27, 5.22, 30.79]], "largest_force_eV_per_A": 0.042}, "notes_on_the_results": {"warnings": ["Alone, the slab of RuGe has states deep in its gap, as a face that isn't fully reconstructed does. Its bare levels, the dipole and the work may therefore be far from a real surface's, and so may the line-up where the crystals hardly bond."]}, "run_times": ["structure search with the learned potential PET-MAD and D3 (120 atoms): 181 s on 16 vCPUs (Intel Xeon).", "r²SCAN+rVV10 potentials and edges of a bulk crystal in our DFT code (8 atoms): 8 s on 16 vCPUs (AMD EPYC).", "HSE06 band edges of a bulk crystal in our DFT code (8 atoms): 30 s on 16 vCPUs (Intel Xeon).", "r²SCAN+rVV10 relaxation of a slab in our DFT code, 5 runs (40 to 120 atoms): 35 to 865 s each on 16 vCPUs (AMD EPYC).", "r²SCAN+rVV10 single point of a slab in our DFT code, 2 runs (120 atoms): 263 to 326 s each on 60 vCPUs (AMD EPYC, Intel Xeon).", "r²SCAN+rVV10 single point of a slab in our DFT code, 3 runs (40 to 80 atoms): 38 to 325 s each on 16 vCPUs (AMD EPYC, Intel Xeon)."]}